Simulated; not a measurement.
{"property": "local vibrational modes of a defect", "host": "zinc-blende AlAs", "formula": "AlAs", "defect": "a vacancy of Al paired with an interstitial H", "symbol": "v_Al–H_i", "charge": "-1", "method": "Plane-wave PAW DFT in VASP 6.6.1, in the meta-GGA r²SCAN, was to relax the defect in a supercell, of 64 sites with a 2×2×2 k-mesh, and find its modes by finite displacements. The form and spin that it starts from were the lowest at this charge in HSE06, in a search of many sites, shapes and spins in our DFT code, on an earlier build, in which this charge is stable for some Fermi levels. That leaves out states whose carrier spreads into the host's bands. Such a search misses a lower form in about 4% of cases.", "no_result_in_r²SCAN_in_that_cell": "Its highest filled level and its lowest empty one nearly coincide. So it has no wavenumbers here, which doesn't show that the real defect lacks local modes.", "run_times": ["r²SCAN relaxation, force constants and local modes, in VASP, with no result: 690 s on 32 vCPUs (Intel Xeon)."]}